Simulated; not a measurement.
{"formula": "La3IrGa3Si2", "space_group": "P-62m", "property": "Bader charges", "method": {"name": "r²SCAN, with Bader's analysis of the density", "program": "our DFT code", "known_error": "In our tests on over 100 crystals, our DFT code's and VASP's mean charges of an element differed by 0.01 e in the median, and by about 0.3 e at most, in perchlorates, where our DFT code's match a calculation with all the electrons."}, "notes": ["A Bader charge is not an oxidation state: in a salt it's usually smaller, and in an alloy it also counts how the atoms share the space.", "Our own script averages the atoms' charges, and gives any maximum of the density on a bond between two like atoms of a non-metal or metalloid to those atoms.", "Electrons between the atoms, as in an electride, count as an atom's unless the density has a maximum there.", "The values leave out spin–orbit coupling."], "values": {"mean_charges_e": {"La": 1.39, "Ir": -1.52, "Ga": 0.01, "Si": -1.34}, "mean_basin_volumes_Å3": {"La": 22.0, "Ir": 25.0, "Ga": 18.3, "Si": 26.0}}, "structure": {"cell": {"a": 7.243, "c": 4.356}, "sites": [["La", "3f", 0.4096, 0, 0], ["Ir", "1a", 0, 0, 0], ["Ga", "3g", 0.7769, 0, 0.5], ["Si", "2d", "1/3", "2/3", 0.5]], "relaxed_in": "r²SCAN", "starting_structure": "a guess, made by putting other elements into a known structure and scaling its cell"}, "ground_state": {"method": "r²SCAN", "program": "our DFT code", "energy_above_hull_meV_per_atom": 168, "magnetic_order": "none"}, "run_times": {"this_property": ["Our DFT code, r²SCAN single point with Bader charges (9 atoms, 588 k-points): 71 s on 4 vCPUs (AMD EPYC)."]}}